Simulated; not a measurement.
{"formula": "YAlTiO5", "space_group": "Pbam", "property": "effective masses", "method": {"name": "r²SCAN without spin–orbit coupling or phonons, as the bare bands' conductivity masses, averaged over each edge's carriers at 300 K", "program": "The DFT code and BoltzTraP2 26.3.1", "known_error": "We have no test on bands as narrow as its holes', whose masses depend strongly on the functional, and whose real carriers often hop as small polarons, while in our tests the electrons' masses of 12 semiconductors were 8% off HSE06's."}, "notes": ["A carrier's mass is the harmonic mean over directions.", "The distance to the next band is the least at one k-point, among the states within 0.1 eV of the edge.", "Coordinates of k are in the reciprocal axes of the conventional cell.", "The remaining notes are on the crystal's structure and ground state.", "In a wide-gap oxide of Ti, V, Nb, Ta, Mo or W, the gap in r²SCAN is typically 0 to 15% below the measured edge of absorption, by our tests."], "values": {"electron_mass_mₑ": 1.9, "electron_masses_by_direction_mₑ": {"along c": 1.2, "along b": 2.1, "along a": 4.1}, "electron_density_of_states_mass_mₑ": 2.0, "effective_density_of_conduction_states_at_300_K_per_cm3": 7e+19, "conduction_bottom_at": "Γ", "distance_to_the_next_conduction_band_eV": 0.13, "hole_mass_mₑ": 8.2, "hole_masses_by_direction_mₑ": {"along b": 5.0, "along c": 7.5, "along a": 29}, "hole_density_of_states_mass_mₑ": 8.5, "effective_density_of_valence_states_at_300_K_per_cm3": 6.2e+20, "valence_top_at": "zone-boundary point k = (0, 0, 0.5)", "distance_to_the_next_valence_band_eV": 0.0}, "structure": {"cell": {"a": 7.351, "b": 8.407, "c": 5.659}, "sites": [["Y", "4g", 0.1411, 0.3296, 0], ["Al", "4e", 0, 0, 0.243], ["Ti", "4h", 0.1236, 0.6464, 0.5], ["O", "4f", 0, 0.5, 0.2775], ["O", "4g", 0.1599, 0.0583, 0], ["O", "4h", 0.1496, 0.0723, 0.5], ["O", "8i", 0.1084, 0.7945, 0.2511]], "relaxed_in": "r²SCAN", "starting_structure": "a guess, made by putting other elements into another crystal's structure, and relaxing or resizing it with learned potentials"}, "ground_state": {"method": "r²SCAN", "program": "dft", "energy_above_hull_meV_per_atom": 0, "magnetic_order": "none"}, "run_times": {"this_property": ["r²SCAN single point with band energies, 5 runs (32 atoms, 24 k-points): from 10 s (bands at 36 k-points) to 30 s (bands at 320 k-points) on 16 vCPUs (AMD EPYC), summing to 1.8 min.", "BoltzTraP2, band interpolation and Boltzmann transport (32 atoms, 13 bands, 350 irreducible k-points): 5 s on 4 vCPUs (Intel Xeon).", "Together these used 30 vCPU-minutes."]}}